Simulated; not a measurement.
{"series": "Ordered monolayers: R–PO(OH)₂ → RPO₃H* + H*; bare α-Al₂O₃(0001); 3.41 molecules per nm²", "what_changes": "the tail", "about": "These values are gathered from the members' own records, and the series may have further members that aren't given here. A pair of members is compared in the methods that have both. The methods disagree on it if two put it in opposite orders, each by more than any stated margin, and it's otherwise too close to tell if one is within that margin. Signs are counted likewise. A percentage is null where the mean size is within the margin. Agreement between methods doesn't show that they're right.", "quantities": [{"quantity": "the energy of the equation, per molecule, in eV", "members": [{"member": "R = ethyl", "note": "Protons moved as it relaxed. In each cell the molecules have given 3 to the face, where by the equation they give 2. The values are of the relaxed structure. Protons have made water of 1 of the face's own O in each cell, which stays in the layer. One of the face's Al has moved by 2.0 Å under the layer, and the values include that change of the face.", "rev-vdW-DF2": -3.77, "r²SCAN+rVV10": -3.98, "optB88-vdW": -3.99, "BEEF-vdW": -3.39}, {"member": "R = butyl", "note": "Protons moved as it relaxed. In each cell the molecules have given 4 to the face, where by the equation they give 2. The values are of the relaxed structure. One of the face's Al has moved by 1.0 Å under the layer, and the values include that change of the face.", "rev-vdW-DF2": -3.84, "r²SCAN+rVV10": -4.07, "optB88-vdW": -4.11, "BEEF-vdW": -3.32}, {"member": "R = 1H,1H,2H,2H-perfluorohexyl", "note": "Protons moved as it relaxed. In each cell the molecules have given 3 to the face, where by the equation they give 2. The values are of the relaxed structure. One of the face's Al has moved by 1.9 Å under the layer, and the values include that change of the face.", "rev-vdW-DF2": -3.99, "r²SCAN+rVV10": -4.33, "optB88-vdW": -4.44, "BEEF-vdW": -3.78}, {"member": "R = pentafluorophenyl", "note": "Protons moved as it relaxed. In each cell the molecules have given 3 to the face, where by the equation they give 2. The values are of the relaxed structure. One of the face's Al has moved by 1.9 Å under the layer, and the values include that change of the face.", "rev-vdW-DF2": -4.04, "r²SCAN+rVV10": -4.31, "optB88-vdW": -4.38, "BEEF-vdW": -3.75}, {"member": "R = phenyl", "note": "Protons moved as it relaxed. In each cell the molecules have given 3 to the face, where by the equation they give 2. The values are of the relaxed structure. One of the face's Al has moved by 2.1 Å under the layer, and the values include that change of the face.", "rev-vdW-DF2": -3.95, "r²SCAN+rVV10": -4.15, "optB88-vdW": -4.23, "BEEF-vdW": -3.62}, {"member": "R = benzyl", "note": "Protons moved as it relaxed. In each cell the molecules have given 3 to the face, where by the equation they give 2. The values are of the relaxed structure. One of the face's Al has moved by 1.9 Å under the layer, and the values include that change of the face.", "rev-vdW-DF2": -4.01, "r²SCAN+rVV10": -4.25, "optB88-vdW": -4.35, "BEEF-vdW": -3.56}, {"member": "R = octyl", "note": "Protons moved as it relaxed. In each cell the molecules have given 3 to the face, where by the equation they give 2. The values are of the relaxed structure. One of the face's Al has moved by 1.9 Å under the layer, and the values include that change of the face.", "rev-vdW-DF2": -4.23, "r²SCAN+rVV10": -4.42, "optB88-vdW": -4.64, "BEEF-vdW": -3.85}, {"member": "R = 1H,1H,2H,2H-perfluorodecyl", "note": "Protons moved as it relaxed. In each cell the molecules have given 4 to the face, where by the equation they give 2. The values are of the relaxed structure. One of the face's Al has moved by 1.1 Å under the layer, and the values include that change of the face.", "rev-vdW-DF2": -4.11, "r²SCAN+rVV10": -4.57, "optB88-vdW": -4.76, "BEEF-vdW": -3.73}, {"member": "R = 11-aminoundecyl", "note": "Protons moved as it relaxed. In each cell the molecules have given 3 to the face, where by the equation they give 2. The values are of the relaxed structure. One of the face's Al has moved by 1.9 Å under the layer, and the values include that change of the face.", "rev-vdW-DF2": -4.44, "r²SCAN+rVV10": -4.65, "optB88-vdW": -5.0, "BEEF-vdW": -4.06}, {"member": "R = 11-hydroxyundecyl", "note": "Protons moved as it relaxed. In each cell the molecules have given 3 to the face, where by the equation they give 2. The values are of the relaxed structure. One of the face's Al has moved by 1.9 Å under the layer, and the values include that change of the face.", "rev-vdW-DF2": -4.44, "r²SCAN+rVV10": -4.65, "optB88-vdW": -4.99, "BEEF-vdW": -4.06}, {"member": "R = undec-10-enyl", "note": "Protons moved as it relaxed. In each cell the molecules have given 3 to the face, where by the equation they give 2. The values are of the relaxed structure. One of the face's Al has moved by 1.9 Å under the layer, and the values include that change of the face.", "rev-vdW-DF2": -4.33, "r²SCAN+rVV10": -4.53, "optB88-vdW": -4.83, "BEEF-vdW": -4.04}, {"member": "R = undecyl", "note": "Protons moved as it relaxed. In each cell the molecules have given 3 to the face, where by the equation they give 2. The values are of the relaxed structure. One of the face's Al has moved by 1.9 Å under the layer, and the values include that change of the face.", "rev-vdW-DF2": -4.45, "r²SCAN+rVV10": -4.64, "optB88-vdW": -4.97, "BEEF-vdW": -4.0}, {"member": "R = 12,12,12-trifluorododecyl", "note": "Protons moved as it relaxed. In each cell the molecules have given 3 to the face, where by the equation they give 2. The values are of the relaxed structure. One of the face's Al has moved by 1.9 Å under the layer, and the values include that change of the face.", "rev-vdW-DF2": -4.58, "r²SCAN+rVV10": -4.79, "optB88-vdW": -5.17, "BEEF-vdW": -4.14}, {"member": "R = biphenyl-4-yl", "note": "Protons moved as it relaxed. In each cell the molecules have given 3 to the face, where by the equation they give 2. The values are of the relaxed structure. One of the face's Al has moved by 0.8 Å under the layer, and the values include that change of the face.", "rev-vdW-DF2": -4.09, "r²SCAN+rVV10": -4.31, "optB88-vdW": -4.51, "BEEF-vdW": -3.64}, {"member": "R = dodecyl", "note": "Protons moved as it relaxed. In each cell the molecules have given 3 to the face, where by the equation they give 2. The values are of the relaxed structure. One of the face's Al has moved by 1.9 Å under the layer, and the values include that change of the face.", "rev-vdW-DF2": -4.54, "r²SCAN+rVV10": -4.72, "optB88-vdW": -5.09, "BEEF-vdW": -4.07}, {"member": "R = octadecyl", "note": "Protons moved as it relaxed. In each cell the molecules have given 3 to the face, where by the equation they give 2. The values are of the relaxed structure. One of the face's Al has moved by 1.9 Å under the layer, and the values include that change of the face.", "rev-vdW-DF2": -4.96, "r²SCAN+rVV10": -5.17, "optB88-vdW": -5.73, "BEEF-vdW": -4.49}], "agreement": {"margin": 0.1, "r²SCAN+rVV10 against rev-vdW-DF2": {"on_each_member's_sign": {"agree": 16, "disagree": 0}, "on_each_pair's_order": {"agree": 92, "disagree": 1, "too_close_to_tell": 27}, "mean_difference": -0.236, "mean_absolute_difference_as_percent_of_the_mean_size": 5.6, "mean_absolute_difference_in_changes_between_members_as_percent_of_their_mean_size": 17.4}, "optB88-vdW against rev-vdW-DF2": {"on_each_member's_sign": {"agree": 16, "disagree": 0}, "on_each_pair's_order": {"agree": 97, "disagree": 1, "too_close_to_tell": 22}, "mean_difference": -0.464, "mean_absolute_difference_as_percent_of_the_mean_size": 10.9, "mean_absolute_difference_in_changes_between_members_as_percent_of_their_mean_size": 48.0}, "BEEF-vdW against rev-vdW-DF2": {"on_each_member's_sign": {"agree": 16, "disagree": 0}, "on_each_pair's_order": {"agree": 88, "disagree": 0, "too_close_to_tell": 32}, "mean_difference": 0.392, "mean_absolute_difference_as_percent_of_the_mean_size": 9.3, "mean_absolute_difference_in_changes_between_members_as_percent_of_their_mean_size": 25.2}}}, {"quantity": "the change of work function, in eV"}]}